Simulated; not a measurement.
{"property": "segregation of a dopant, solute or vacancy to a planar fault", "host": "C", "host_structure": "diamond-cubic", "fault": "coherent twin boundary on (1 1 1)", "guest": "Sb on a site of C, at a charge of +1", "series": ["Guests on sites of C at the coherent twin boundary on (1 1 1) in diamond-cubic C"], "definition": "A segregation energy is that of the cell with the guest at a site, less that with it at the reference, 9.0 Å from the fault's middle. A negative one means that the fault binds the guest. The cell has a uniform background of opposite charge, and no free carriers. The record is for this charge alone, which needn't be the stable one.", "method": "r²SCAN, with plane waves and PAW, in a fixed periodic cell of 432 sites, in which the faults lie 19 Å apart and the guest 8.7 Å from its images. The learned potential PET-MAD, which knows no charge, relaxed 24 starts, with the guest or its neighbours pushed off each site. r²SCAN relaxed every atom, from each ideal site, shaken and without symmetry. The plane waves faded out smoothly about a cutoff of 390 eV, with Gaussian smearing of 0.01 eV, and energies are taken to zero width. The k-mesh was 3×3×1, shifted off Γ. The DFT code's search for lower electronic states ran on each final structure, and included magnetic ones. HSE06 and PBEsol repeated the main sites as single points on r²SCAN's structures, at 390 and 390 eV. The structures were scaled by 0.998 for PBEsol, which brings the pure host to that functional's own volume. There is no spin–orbit coupling, and no vibration or temperature. Neighbours are listed out to 1.88 Å, or to 1.22 times the nearest one's distance if that is more.", "known_errors": "No segregation energy has been checked against a measurement. Wider or longer cells moved ten guests' energies by 0.003 eV (3%) on average, and at most by 0.019. A search with about three times the starts, and harder shakes, changed one of 32 cases drawn at random by over 0.01 eV: an interstitial H, by 0.08. None of those guests had a lone pair.", "segregation_energy_on_the_site_nearest_the_fault's_middle_eV": {"r2SCAN": -0.459, "HSE06": -0.437, "PBEsol": -0.444}, "agreement": "The methods agree on the sign. They span 0.022, or 5% of their mean size.", "sites": [{"height_ang": -0.78, "segregation_energy_eV": {"r2SCAN": -0.459, "HSE06": -0.437, "PBEsol": -0.444}, "r2SCAN": {"without_the_guest": {"stacking": "hexagonal", "neighbours_ang": "3 C at 1.543, 1 C at 1.565", "bader_charge_e": -0.01}, "neighbours_ang": "3 C at 1.874, 1 C at 1.881", "move_off_the_site_ang": 0.03, "bader_charge_e": 2.05, "gap_on_a_mesh_that_misses_the_band_edges_eV": 3.26}}, {"height_ang": -1.3, "segregation_energy_eV": {"r2SCAN": -0.324, "HSE06": -0.302, "PBEsol": -0.294}, "r2SCAN": {"without_the_guest": {"stacking": "cubic", "neighbours_ang": "4 C at 1.542", "bader_charge_e": 0.01}, "neighbours_ang": "4 C at 1.878", "move_off_the_site_ang": 0.0, "bader_charge_e": 2.1, "gap_on_a_mesh_that_misses_the_band_edges_eV": 3.24}}, {"height_ang": -2.84, "segregation_energy_eV": {"r2SCAN": 0.053}, "r2SCAN": {"without_the_guest": {"stacking": "cubic", "neighbours_ang": "4 C at 1.541", "bader_charge_e": 0.0}, "neighbours_ang": "4 C at 1.870", "move_off_the_site_ang": 0.0, "bader_charge_e": 2.07, "gap_on_a_mesh_that_misses_the_band_edges_eV": 3.22}}, {"height_ang": -3.35, "segregation_energy_eV": {"r2SCAN": -0.001}, "r2SCAN": {"without_the_guest": {"stacking": "cubic", "neighbours_ang": "4 C at 1.542", "bader_charge_e": 0.0}, "neighbours_ang": "4 C at 1.872", "move_off_the_site_ang": 0.01, "bader_charge_e": 2.08, "gap_on_a_mesh_that_misses_the_band_edges_eV": 3.19}}, {"height_ang": -7.46, "segregation_energy_eV": {"r2SCAN": 0.0}, "r2SCAN": {"without_the_guest": {"stacking": "cubic", "neighbours_ang": "4 C at 1.541", "bader_charge_e": 0.0}, "neighbours_ang": "4 C at 1.872", "move_off_the_site_ang": 0.01, "bader_charge_e": 2.07, "gap_on_a_mesh_that_misses_the_band_edges_eV": 3.15}}, {"height_ang": -9.01, "role": "the reference", "stands_at_eV": 0.0, "r2SCAN": {"without_the_guest": {"stacking": "cubic", "neighbours_ang": "4 C at 1.541", "bader_charge_e": 0.0}, "neighbours_ang": "4 C at 1.872", "move_off_the_site_ang": 0.01, "bader_charge_e": 2.07, "gap_on_a_mesh_that_misses_the_band_edges_eV": 3.14}}], "clean_fault_r2SCAN": {"energy_mJ_per_m2": 122, "expansion_along_the_normal_ang": 0.028, "volume_for_each_site_ang3": 5.65}, "perfect_crystal_r2SCAN": {"space_group": "Fd-3m (227)", "unstrained_cell_to_which_the_indices_refer": {"a_ang": 3.56, "b_ang": 3.56, "c_ang": 3.56, "alpha": 90.0, "beta": 90.0, "gamma": 90.0}, "bulk_modulus_at_fixed_shape_and_sites_GPa": 452, "unstrained_gap_eV": 4.36}, "structures_r2SCAN": {"about": "The atoms are those nearest the guest, in Å from it, with z along the fault's normal.", "cell_ang": [[7.551, -4.36, 0.0], [0.0, 8.72, 0.0], [0.0, 0.0, 37.051]], "at_a_height_of_-0.78_ang": ["Sb 0.000 0.000 0.000", "C -1.519 0.877 -0.661", "C 0.000 -1.754 -0.661", "C 1.519 0.877 -0.661", "C 0.000 0.000 1.881", "C 1.319 2.238 -0.044", "C 2.598 0.024 -0.044", "C -1.278 -2.262 -0.044", "C 1.278 -2.262 -0.044", "C -2.598 0.024 -0.044", "C -1.319 2.238 -0.044", "C -1.289 0.744 2.156", "C 0.000 -1.488 2.156", "C 1.289 0.744 2.156", "C -1.313 0.758 -2.159", "C 0.000 -1.516 -2.159", "C 1.313 0.758 -2.159"], "at_the_reference": ["Sb 0.000 0.000 0.000", "C 1.521 0.878 -0.643", "C 0.000 -1.757 -0.643", "C -1.521 0.878 -0.643", "C 0.000 0.000 1.875", "C 1.316 2.239 -0.024", "C 2.597 0.020 -0.024", "C -1.281 -2.259 -0.024", "C 1.281 -2.259 -0.024", "C -2.597 0.020 -0.024", "C -1.316 2.239 -0.024", "C -1.287 -0.743 2.147", "C 1.287 -0.743 2.147", "C 0.000 1.487 2.147", "C 1.315 0.759 -2.142", "C 0.000 -1.518 -2.142", "C -1.315 0.759 -2.142"]}, "run_times": ["r²SCAN relaxation of the perfect crystal, in the DFT code (2 atoms): 6 s on 8 vCPUs (AMD EPYC).", "r²SCAN relaxation of a fault, with single points of it and of the perfect crystal, in the DFT code (36 atoms): 49 s on 16 vCPUs (AMD EPYC).", "a search of a guest's sites and forms on the learned potential PET-MAD (432 atoms): 702 s on 32 vCPUs (AMD EPYC).", "r²SCAN runs of the wide cell without a guest, in the DFT code, 2 runs (432 atoms): 43 to 302 s each on 16 vCPUs (AMD EPYC, AMD EPYC 9755).", "r²SCAN relaxation and single point of a guest at one site, in the DFT code, 6 runs (432 atoms): 380 to 920 s each on 16 vCPUs (AMD EPYC, Intel Xeon).", "HSE06 single points on r²SCAN's structures, in the DFT code (432 atoms): 5,677 s on 32 vCPUs (AMD EPYC 9755).", "PBEsol search for the perfect crystal's volume, in the DFT code (2 atoms): 3 s on 8 vCPUs (AMD EPYC).", "PBEsol single points on r²SCAN's structures, in the DFT code, 3 runs (432 atoms): 182 to 406 s each on 16 vCPUs (AMD EPYC, Intel Xeon)."]}